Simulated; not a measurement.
{"material": "Im-3m Mo(111) on R-3m YOF(0001)", "family": "metals on semiconductors and insulators", "design": {"substrate": "YOF", "film": "Mo", "fit": 1}, "method": "One abrupt interface between two stoichiometric slabs in vacuum, at 0 K, with the film strained to the substrate. Indices are on the axes of each space group's standard setting. Each crystal was relaxed beforehand in r²SCAN+rVV10 in VASP. The learned potential PET-MAD ranked its faces and endings, and with D3 chose the arrangement, and but for magnetic metals and some other magnets set the film's thinning and inner displacements and each slab's far face, which DFT holds as they are. r²SCAN+rVV10 in our DFT code (PAW, 480 eV, dipole correction) relaxed up to 6 Å on each side of the interface, and the same atoms of each slab alone, for up to three pairs of endings. The values are those of the pair with the highest work of separation less the cost of its two cuts, which is the potential's less what the bare slabs gain in DFT. Band edges are those of the unstrained bulk crystals in HSE06, plus any spin–orbit shift from r²SCAN in VASP, lined up by the atoms' potentials in each slab's middle, and followed to the interface along any field there.", "check_against_measurements": {"summary": "The barriers were compared with published measurements on 249 pairs, whatever face was measured and with a pair's two barriers related by its measured gap, and were 0.45 eV off for electrons and 0.53 for holes (root mean square), with the largest misses on wide gaps. Their differences between two substrates under one metal beat predicting none, though for electrons only narrowly without the gaps of over 5 eV, but those between two metals on one substrate didn't: they were 0.44 eV off against 0.38, though 70% of those measured at 0.2 eV or more had the right sign. The works were compared with those of 62 pairs, mostly from liquid drops on ceramics or glass and then raised by 28% (the median by which the solid metals' calculated surface energies exceed their liquids' measured surface tensions), and were 0.76 J/m² too high on average, most of all on nitrides, SiC and diamond, and their differences were worse than predicting none (1.04 against 0.54 J/m²). The dipole is unchecked. Where two metals' barriers were calculated to differ by 0.65 eV or more, the measured difference was typically a third of that, so a ranking of metals is the calculation's, and may not hold in real contacts. The 25 electron barriers that were calculated at 0.6 eV or less, with 1.5 eV or more for holes, were 0.5 eV too low on average. About a fifth of the library was added after this comparison: most of its magnets, ordered alloys and semimetals, every crystal of over 24 atoms, and those with Pr, Nd or a noble gas. Eleven electron barriers with those metals, seven of them Cr's, were then 0.77 eV off, or 0.43 without Cr on BN, which was 2.2 eV too low. Three more were stopped unfinished.", "properties": {"electron barrier": {"bar": "missed, with an error in a change of substrate of 0.63 eV, against a bar of 0.40 and 1.31 for predicting no change", "least_change_taken_as_resolved": "0.65 eV"}, "hole barrier": {"bar": "missed, with an error in a change of substrate of 0.80 eV, against a bar of 0.40 and 1.71 for predicting no change", "least_change_taken_as_resolved": "0.8 eV"}}, "failed": {"a barrier's change between two metals on one substrate": "an error of 0.44 eV, against a bar of 0.40 and 0.38 for predicting no change", "work of separation": "an error in a change of 1.04 J/m², against a bar of 0.45 and 0.54 for predicting no change"}}, "known_limit": "Against measurements of liquid metals on crystals with a gap, this method's works of separation did worse than predicting no change. They are those of ideal, clean faces, and can be many times the measured ones, above all on diamond, SiC and nitrides. Our DFT code often warns that a k-mesh, which is shifted off Γ, lacks the crystal's symmetry. For 107 bulk crystals with that warning, the HSE06 gaps were within 0.1 eV of VASP's. Its effect on the slabs is untested.", "warnings": ["Nothing tests how far the two crystals would react in time, or whether this interface could be grown. Other faces, endings or oxygen contents can give very different values."], "substrate": {"formula": "YOF", "space_group": "R-3m", "lattice_lengths_A": [3.786, 3.786, 18.832], "face": "(0001)", "cells_in_the_ending": 1, "outer_planes_before_relaxing": "F, Y at 1.0 Å, O at 1.6 Å", "on_the_relaxed_bare_face": "each element's outermost atom lies at a depth of 0.0 Å for F, 1.1 Å for Y and 1.6 Å for O", "hse06_gap_eV": 6.66, "r2scan_rvv10_gap_without_spin_orbit_coupling_eV": 5.47, "spin_orbit_coupling_included": true, "bare_ionisation_energy_eV": 7.53, "bare_electron_affinity_eV": 0.87}, "film": {"formula": "Mo", "space_group": "Im-3m", "lattice_lengths_A": [3.149, 3.149, 3.149], "face": "(111)", "cells_in_the_ending": 1, "outer_planes_before_relaxing": "Mo, Mo at 0.9 Å, Mo at 1.8 Å, Mo at 2.7 Å", "note": "The lattice lengths are the unstrained crystal's, and the bare levels the strained film's.", "bare_work_function_eV": 3.99}, "fit": "3 cells of Mo(111) on 4 of YOF(0001), with [11-2] along [1-210], in 49.7 Å² and 111 atoms; the film is strained by −1.8% and −1.8% in the plane and +1.6% along its normal", "values": {"electron_barrier_eV": 2.07, "hole_barrier_eV": 4.59, "work_of_separation_J_per_m2": 0.63, "shortest_distance_across_A": 2.31, "interface_dipole_eV": 1.05}, "standard_errors": {}, "definitions": {"electron_barrier_eV": "The substrate's conduction edge less the Fermi level.", "hole_barrier_eV": "The Fermi level less the substrate's valence edge.", "work_of_separation_J_per_m2": "The energy to part the interface into two relaxed slabs, with the film still strained.", "shortest_distance_across_A": "The shortest distance between an atom of the substrate and one of the film.", "interface_dipole_eV": "How far joining raises the film's levels against the substrate's, from where a common vacuum level puts them."}, "search": ["the learned potential PET-MAD, with D3's dispersion, relaxed 32 placings, and has a work of separation of 0.93 J/m² for this one", "YOF ends, before relaxing and in one cell of its face, in F, Y at 1.0 Å, O at 1.6 Å"], "other_endings": [], "bonding": "shortest distance across 2.31 Å (Mo–F, the film's atom first); contacts within 1.17 times their covalent radii and 0.7 Å of both atoms' shortest: Mo–F 6.0 per nm² at 2.31–2.35 Å, Mo–Y 2.0 per nm² at 3.95 Å", "structure": {"cell_A": [[7.572, 0.0, 0.0], [-3.786, 6.558, 0.0], [0.0, 0.0, 43.2]], "symbols": "F Y O O Y F F Y O O Y F F Y O O Y F F Y O O Y F F Y O O Y F F Y O O Y F F Y O O Y F F Y O O Y F F Y O O Y F F Y O O Y F F Y O O Y F F Y O O Y F Mo Mo Mo Mo Mo Mo Mo Mo Mo Mo Mo Mo Mo Mo Mo Mo Mo Mo Mo Mo Mo Mo Mo Mo Mo Mo Mo Mo Mo Mo Mo Mo Mo Mo Mo Mo Mo Mo Mo", "substrate_atoms": 72, "positions_from_the_learned_potential_A": [[1.9, 1.1, 6.54], [0.0, 2.19, 7.6], [0.0, 0.0, 8.17], [0.0, 2.19, 9.86], [5.68, 3.28, 10.42], [1.89, 1.09, 11.48], [1.89, 3.28, 12.84], [1.89, 1.09, 13.88], [0.0, 2.19, 14.44], [1.89, 1.09, 16.15], [0.0, 2.19, 16.71], [0.0, 0.0, 17.76], [0.0, 2.19, 19.17], [-1.89, 3.28, 20.15], [1.89, 1.09, 20.76], [1.89, 3.27, 22.47], [1.9, 1.1, 23.02], [-0.07, 2.12, 24.12], [0.0, 4.38, 6.54], [-1.89, 5.46, 7.6], [-1.89, 3.28, 8.17], [-1.89, 5.47, 9.86], [7.57, 0.0, 10.42], [0.0, 4.37, 11.48], [-0.0, 6.56, 12.84], [0.0, 4.37, 13.88], [-1.89, 5.46, 14.44], [-0.0, 4.37, 16.15], [-1.89, 5.46, 16.71], [-1.89, 3.28, 17.76], [-1.89, 5.46, 19.16], [0.01, 0.01, 20.14], [0.01, 4.38, 20.74], [3.78, 0.01, 22.47], [0.02, 4.36, 22.94], [-1.77, 5.43, 24.13], [5.68, 1.1, 6.54], [3.79, 2.19, 7.6], [3.79, 0.0, 8.17], [3.79, 2.19, 9.86], [1.89, 3.28, 10.42], [5.68, 1.09, 11.48], [5.68, 3.28, 12.84], [5.68, 1.09, 13.88], [3.79, 2.19, 14.44], [5.68, 1.09, 16.15], [3.79, 2.19, 16.71], [3.79, 0.0, 17.76], [3.79, 2.19, 19.17], [1.9, 3.27, 20.14], [5.68, 1.09, 20.75], [-1.89, 3.28, 22.45], [5.66, 1.08, 22.95], [3.77, 2.3, 24.12], [3.79, 4.38, 6.54], [1.89, 5.46, 7.6], [1.89, 3.28, 8.17], [1.89, 5.47, 9.86], [3.79, 0.0, 10.42], [3.79, 4.37, 11.48], [3.79, 6.56, 12.84], [3.79, 4.37, 13.88], [1.89, 5.46, 14.44], [3.79, 4.37, 16.15], [1.89, 5.46, 16.71], [1.89, 3.28, 17.76], [1.89, 5.47, 19.16], [3.78, 0.01, 20.14], [3.78, 4.38, 20.74], [0.02, 0.0, 22.48], [3.79, 4.39, 22.94], [1.89, 5.46, 24.12], [-0.58, 5.5, 36.66], [-3.1, 5.5, 35.94], [-1.84, 3.31, 35.16], [-0.58, 5.5, 34.16], [-3.1, 5.5, 33.25], [-1.84, 3.31, 32.34], [-0.58, 5.5, 31.38], [-3.1, 5.49, 30.44], [-1.84, 3.31, 29.52], [-0.56, 5.5, 28.62], [4.39, 5.49, 27.62], [-1.84, 3.31, 26.91], [-0.75, 5.53, 26.08], [-0.58, 1.12, 36.66], [4.47, 1.13, 35.94], [1.95, 5.5, 35.16], [-0.58, 1.12, 34.16], [4.47, 1.13, 33.25], [1.95, 5.5, 32.34], [-0.58, 1.13, 31.38], [4.47, 1.12, 30.44], [1.94, 5.5, 29.52], [-0.58, 1.11, 28.63], [4.52, 1.06, 27.62], [1.95, 5.5, 26.66], [-0.47, 1.26, 26.09], [3.21, 3.31, 36.66], [0.69, 3.31, 35.94], [1.95, 1.12, 35.16], [3.21, 3.31, 34.16], [0.69, 3.31, 33.25], [1.95, 1.12, 32.34], [3.21, 3.31, 31.38], [0.68, 3.31, 30.44], [1.95, 1.12, 29.54], [3.2, 3.32, 28.62], [0.72, 3.38, 27.62], [1.94, 1.12, 26.91], [3.28, 3.14, 26.09]], "relaxed_positions_A": [[1.9, 1.1, 6.54], [0.0, 2.19, 7.6], [0.0, 0.0, 8.17], [0.0, 2.19, 9.86], [5.68, 3.28, 10.42], [1.89, 1.09, 11.48], [1.89, 3.28, 12.84], [1.89, 1.09, 13.88], [0.0, 2.19, 14.44], [1.89, 1.09, 16.15], [0.0, 2.19, 16.71], [0.0, 0.0, 17.76], [-0.01, 2.19, 19.12], [-1.89, 3.28, 20.16], [1.89, 1.09, 20.71], [1.89, 3.24, 22.42], [1.9, 1.09, 23.04], [-0.09, 2.08, 24.07], [0.0, 4.38, 6.54], [-1.89, 5.46, 7.6], [-1.89, 3.28, 8.17], [-1.89, 5.47, 9.86], [7.57, 0.0, 10.42], [0.0, 4.37, 11.48], [0.0, 6.56, 12.84], [0.0, 4.37, 13.88], [-1.89, 5.46, 14.44], [0.0, 4.37, 16.15], [-1.89, 5.46, 16.71], [-1.89, 3.28, 17.76], [-1.89, 5.46, 19.12], [0.01, 0.01, 20.16], [0.01, 4.37, 20.72], [3.76, 0.02, 22.42], [0.02, 4.35, 22.96], [-1.75, 5.45, 24.07], [5.68, 1.1, 6.54], [3.79, 2.19, 7.6], [3.79, 0.0, 8.17], [3.79, 2.19, 9.86], [1.89, 3.28, 10.42], [5.68, 1.09, 11.48], [5.68, 3.28, 12.84], [5.68, 1.09, 13.88], [3.79, 2.19, 14.44], [5.68, 1.09, 16.15], [3.79, 2.19, 16.71], [3.79, 0.0, 17.76], [3.79, 2.19, 19.12], [1.9, 3.27, 20.16], [5.68, 1.09, 20.72], [-1.89, 3.28, 22.41], [5.65, 1.08, 22.97], [3.75, 2.32, 24.07], [3.79, 4.38, 6.54], [1.89, 5.46, 7.6], [1.89, 3.28, 8.17], [1.89, 5.47, 9.86], [3.79, 0.0, 10.42], [3.79, 4.37, 11.48], [3.79, 6.56, 12.84], [3.79, 4.37, 13.88], [1.89, 5.46, 14.44], [3.79, 4.37, 16.15], [1.89, 5.46, 16.71], [1.89, 3.28, 17.76], [1.89, 5.47, 19.11], [3.78, 0.0, 20.16], [3.78, 4.38, 20.72], [0.03, 0.01, 22.42], [3.8, 4.41, 22.96], [1.89, 5.46, 23.87], [-0.59, 5.49, 36.76], [-3.11, 5.49, 36.03], [-1.85, 3.31, 35.26], [-0.59, 5.49, 34.26], [-3.12, 5.49, 33.34], [-1.85, 3.31, 32.44], [-0.59, 5.49, 31.48], [-3.12, 5.49, 30.56], [-1.86, 3.31, 29.62], [-0.59, 5.5, 28.72], [4.42, 5.49, 27.73], [-1.86, 3.31, 26.97], [-0.71, 5.53, 26.17], [-0.59, 1.12, 36.76], [4.46, 1.12, 36.03], [1.93, 5.49, 35.26], [-0.59, 1.12, 34.26], [4.46, 1.12, 33.34], [1.93, 5.49, 32.44], [-0.59, 1.12, 31.48], [4.46, 1.12, 30.56], [1.93, 5.49, 29.59], [-0.59, 1.12, 28.73], [4.48, 1.09, 27.73], [1.93, 5.5, 26.86], [-0.51, 1.19, 26.17], [3.2, 3.31, 36.76], [0.67, 3.31, 36.03], [1.93, 1.12, 35.26], [3.2, 3.31, 34.26], [0.67, 3.31, 33.34], [1.93, 1.12, 32.44], [3.19, 3.31, 31.48], [0.67, 3.31, 30.56], [1.93, 1.12, 29.65], [3.19, 3.3, 28.73], [0.68, 3.33, 27.73], [1.93, 1.12, 26.99], [3.22, 3.19, 26.18]], "largest_force_eV_per_A": 0.033}, "run_times": ["structure search with the learned potential PET-MAD and D3 (111 atoms): 199 s on 16 vCPUs (AMD EPYC).", "r²SCAN+rVV10 potentials and edges of a bulk crystal in our DFT code (6 atoms): 11 s on 16 vCPUs (AMD EPYC).", "HSE06 band edges of a bulk crystal in our DFT code (6 atoms): 9 s on 16 vCPUs (AMD EPYC).", "r²SCAN+rVV10 relaxation of a slab in our DFT code, 3 runs (39 to 111 atoms): 81 to 1,419 s each on 16 vCPUs (Intel Xeon).", "r²SCAN+rVV10 single point of a slab in our DFT code, 3 runs (39 to 111 atoms): 56 to 342 s each on 16 vCPUs (Intel Xeon)."]}